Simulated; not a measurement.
{"material": "P-6m2 WC(11-20) on Pnma NdBO₃(100)", "family": "metals on semiconductors and insulators", "design": {"substrate": "NdBO3", "film": "WC", "fit": 1}, "method": "One abrupt interface between two stoichiometric slabs in vacuum, at 0 K, with the film strained to the substrate. Indices are on the axes of each space group's standard setting. Each crystal was relaxed beforehand in r²SCAN+rVV10 in VASP. The learned potential PET-MAD ranked its faces and endings, and with D3 chose the arrangement, and but for magnetic metals and some other magnets set the film's thinning and inner displacements and each slab's far face, which DFT holds as they are. r²SCAN+rVV10 in our DFT code (PAW, 480 eV, dipole correction) relaxed up to 6 Å on each side of the interface, and the same atoms of each slab alone, for up to three pairs of endings. The values are those of the pair with the highest work of separation less the cost of its two cuts, which is the potential's less what the bare slabs gain in DFT. Band edges are those of the unstrained bulk crystals in HSE06, plus any spin–orbit shift from r²SCAN in VASP, lined up by the atoms' potentials in each slab's middle, and followed to the interface along any field there.", "check_against_measurements": {"summary": "The barriers were compared with published measurements on 249 pairs, whatever face was measured and with a pair's two barriers related by its measured gap, and were 0.45 eV off for electrons and 0.53 for holes (root mean square), with the largest misses on wide gaps. Their differences between two substrates under one metal beat predicting none, though for electrons only narrowly without the gaps of over 5 eV, but those between two metals on one substrate didn't: they were 0.44 eV off against 0.38, though 70% of those measured at 0.2 eV or more had the right sign. The works were compared with those of 62 pairs, mostly from liquid drops on ceramics or glass and then raised by 28% (the median by which the solid metals' calculated surface energies exceed their liquids' measured surface tensions), and were 0.76 J/m² too high on average, most of all on nitrides, SiC and diamond, and their differences were worse than predicting none (1.04 against 0.54 J/m²). The dipole is unchecked. Where two metals' barriers were calculated to differ by 0.65 eV or more, the measured difference was typically a third of that, so a ranking of metals is the calculation's, and may not hold in real contacts. The 25 electron barriers that were calculated at 0.6 eV or less, with 1.5 eV or more for holes, were 0.5 eV too low on average. About a fifth of the library was added after this comparison: most of its magnets, ordered alloys and semimetals, every crystal of over 24 atoms, and those with Pr, Nd or a noble gas. Eleven electron barriers with those metals, seven of them Cr's, were then 0.77 eV off, or 0.43 without Cr on BN, which was 2.2 eV too low. Three more were stopped unfinished.", "properties": {"electron barrier": {"bar": "missed, with an error in a change of substrate of 0.63 eV, against a bar of 0.40 and 1.31 for predicting no change", "least_change_taken_as_resolved": "0.65 eV"}, "hole barrier": {"bar": "missed, with an error in a change of substrate of 0.80 eV, against a bar of 0.40 and 1.71 for predicting no change", "least_change_taken_as_resolved": "0.8 eV"}}, "failed": {"a barrier's change between two metals on one substrate": "an error of 0.44 eV, against a bar of 0.40 and 0.38 for predicting no change", "work of separation": "an error in a change of 1.04 J/m², against a bar of 0.45 and 0.54 for predicting no change"}}, "known_limit": "Against measurements of liquid metals on crystals with a gap, this method's works of separation did worse than predicting no change. They are those of ideal, clean faces, and can be many times the measured ones, above all on diamond, SiC and nitrides.", "warnings": ["The 4f electrons of Nd are held in the core, as for a trivalent atom, by pslibrary's PAW files with an added f projector that was set by agreement with VASP.", "In real NdBO₃, 4f levels can lie inside this gap, which may then be narrower by half an eV or more, and neither code has them.", "Nothing tests how far the two crystals would react in time, or whether this interface could be grown. Other faces, endings or oxygen contents can give very different values."], "substrate": {"formula": "NdBO3", "space_group": "Pnma", "lattice_lengths_A": [5.695, 5.04, 8.076], "face": "(100)", "cells_in_the_ending": 1, "outer_planes_before_relaxing": "BO₃, Nd₂ at 0.9 Å, BO₃ at 1.9 Å, BO₃ at 2.9 Å", "on_the_relaxed_bare_face": "each element's outermost atom lies at a depth of 0.0 Å for B, 0.0 Å for O and 0.9 Å for Nd", "hse06_gap_eV": 6.42, "r2scan_rvv10_gap_without_spin_orbit_coupling_eV": 5.26, "spin_orbit_coupling_included": true, "bare_ionisation_energy_eV": 7.26, "bare_electron_affinity_eV": 0.83}, "film": {"formula": "WC", "space_group": "P-6m2", "lattice_lengths_A": [2.905, 2.905, 2.833], "face": "(11-20)", "cells_in_the_ending": 1, "outer_planes_before_relaxing": "WC, WC at 1.5 Å, WC at 2.9 Å", "on_the_relaxed_bare_face": "each element's outermost atom lies at a depth of 0.0 Å for W and 0.0 Å for C", "note": "The lattice lengths are the unstrained crystal's, and the bare levels the strained film's.", "bare_work_function_eV": 4.82}, "fit": "3 cells of WC(11-20) on 1 of NdBO₃(100), with [1-100] along [010], in 40.7 Å² and 118 atoms; the film is strained by +0.2% and −5.0% in the plane and +1.4% along its normal", "values": {"electron_barrier_eV": 2.39, "hole_barrier_eV": 4.03, "work_of_separation_J_per_m2": 1.76, "shortest_distance_across_A": 2.03, "interface_dipole_eV": 1.59}, "standard_errors": {}, "definitions": {"electron_barrier_eV": "The substrate's conduction edge less the Fermi level.", "hole_barrier_eV": "The Fermi level less the substrate's valence edge.", "work_of_separation_J_per_m2": "The energy to part the interface into two relaxed slabs, with the film still strained.", "shortest_distance_across_A": "The shortest distance between an atom of the substrate and one of the film.", "interface_dipole_eV": "How far joining raises the film's levels against the substrate's, from where a common vacuum level puts them."}, "search": ["the learned potential PET-MAD, with D3's dispersion, relaxed 32 placings, and has a work of separation of 1.81 J/m² for this one", "NdBO₃ ends, before relaxing and in one cell of its face, in BO₃, Nd₂ at 0.9 Å, BO₃ at 1.9 Å, BO₃ at 2.9 Å", "WC ends, before relaxing and in one cell of its face, in WC, WC at 1.5 Å, WC at 2.9 Å", "the potential has no spin, and was given La in place of Nd"], "other_endings": [], "bonding": "shortest distance across 2.03 Å (W–O, the film's atom first); contacts within 1.17 times their covalent radii and 0.7 Å of both atoms' shortest: W–O 4.9 per nm² at 2.03–2.12 Å, W–Nd 2.5 per nm² at 3.58 Å", "structure": {"cell_A": [[5.04, 0.0, 0.0], [0.0, 8.076, 0.0], [0.0, 0.0, 44.8]], "symbols": "B O O O Nd Nd O O O B B O O O Nd Nd O O O B B O O O Nd Nd O O O B B O O O Nd Nd O O O B B O O O Nd Nd O O O B B O O O Nd Nd O O O B B O O O Nd Nd O O O B W C W C W C W C W C W C W C W C W C W C W C W C W C W C W C W C W C W C W C W C W C W C W C W C", "substrate_atoms": 70, "positions_from_the_learned_potential_A": [[1.26, 2.0, 6.61], [0.09, 2.73, 6.72], [2.43, 2.73, 6.74], [1.26, 0.64, 6.64], [1.26, 4.64, 7.62], [3.78, 0.86, 7.48], [3.78, 4.64, 8.47], [4.96, 6.69, 8.42], [2.6, 6.69, 8.42], [3.78, 6.01, 8.49], [1.26, 2.13, 9.49], [0.08, 1.45, 9.52], [2.44, 1.45, 9.52], [1.26, 3.5, 9.64], [1.26, 7.42, 10.38], [3.78, 3.37, 10.55], [3.78, 7.54, 11.33], [4.96, 5.48, 11.42], [2.6, 5.48, 11.42], [3.78, 6.18, 11.44], [1.26, 1.92, 12.48], [0.08, 2.61, 12.5], [2.44, 2.61, 12.5], [1.26, 0.55, 12.58], [1.26, 4.72, 13.38], [3.78, 0.69, 13.47], [3.78, 4.59, 14.27], [4.96, 6.65, 14.34], [2.6, 6.65, 14.34], [3.78, 5.96, 14.37], [1.26, 2.12, 15.33], [0.08, 1.42, 15.35], [2.44, 1.42, 15.35], [1.26, 3.48, 15.42], [1.26, 7.39, 16.23], [3.78, 3.35, 16.32], [3.78, 7.52, 17.12], [4.96, 5.46, 17.19], [2.6, 5.46, 17.19], [3.78, 6.16, 17.21], [1.26, 1.92, 18.18], [0.08, 2.61, 18.2], [2.44, 2.61, 18.2], [1.26, 0.55, 18.27], [1.26, 4.72, 19.07], [3.78, 0.69, 19.16], [3.78, 4.59, 19.97], [4.96, 6.65, 20.04], [2.6, 6.65, 20.04], [3.78, 5.96, 20.06], [1.26, 2.13, 21.12], [0.08, 1.44, 21.15], [2.43, 1.42, 21.12], [1.28, 3.49, 21.23], [1.25, 7.4, 22.01], [3.77, 3.36, 22.07], [3.79, 7.54, 22.95], [4.93, 5.44, 22.89], [2.59, 5.5, 23.22], [3.78, 6.18, 23.08], [1.29, 1.91, 24.07], [0.1, 2.62, 24.1], [2.47, 2.6, 24.06], [1.26, 0.56, 24.18], [1.12, 4.68, 24.93], [3.86, 0.69, 25.09], [3.38, 4.63, 26.18], [4.76, 6.48, 25.43], [2.54, 6.83, 25.99], [3.63, 5.97, 25.92], [4.85, 1.69, 38.19], [3.36, 3.03, 38.12], [2.42, 1.69, 36.84], [0.73, 3.03, 36.82], [4.93, 1.69, 35.34], [3.24, 3.03, 35.33], [2.4, 1.69, 33.87], [0.72, 3.03, 33.87], [4.92, 1.69, 32.38], [3.24, 3.03, 32.39], [2.4, 1.69, 30.92], [0.72, 3.03, 30.91], [4.92, 1.69, 29.41], [3.25, 3.05, 29.45], [2.31, 1.68, 28.11], [0.84, 3.06, 28.09], [4.85, 4.38, 38.19], [3.36, 5.72, 38.12], [2.42, 4.38, 36.84], [0.73, 5.72, 36.82], [4.93, 4.38, 35.34], [3.24, 5.72, 35.33], [2.4, 4.38, 33.87], [0.72, 5.72, 33.87], [4.93, 4.38, 32.39], [3.24, 5.72, 32.39], [2.41, 4.39, 30.92], [0.72, 5.73, 30.91], [4.95, 4.38, 29.43], [3.24, 5.73, 29.42], [2.4, 4.34, 28.01], [0.86, 5.68, 28.12], [4.85, 7.07, 38.19], [3.36, 0.34, 38.12], [2.42, 7.07, 36.84], [0.73, 0.34, 36.82], [4.93, 7.07, 35.34], [3.24, 0.34, 35.33], [2.4, 7.07, 33.87], [0.72, 0.34, 33.87], [4.92, 7.07, 32.38], [3.24, 0.34, 32.39], [2.4, 7.07, 30.92], [0.71, 0.33, 30.91], [4.93, 7.07, 29.41], [3.24, 0.32, 29.44], [2.3, 7.12, 27.98], [0.77, 0.34, 28.07]], "relaxed_positions_A": [[1.26, 2.0, 6.61], [0.09, 2.73, 6.72], [2.43, 2.73, 6.74], [1.26, 0.64, 6.64], [1.26, 4.64, 7.62], [3.78, 0.86, 7.48], [3.78, 4.64, 8.47], [4.96, 6.69, 8.42], [2.6, 6.69, 8.42], [3.78, 6.01, 8.49], [1.26, 2.13, 9.49], [0.08, 1.45, 9.52], [2.44, 1.45, 9.52], [1.26, 3.5, 9.64], [1.26, 7.42, 10.38], [3.78, 3.37, 10.55], [3.78, 7.54, 11.33], [4.96, 5.48, 11.42], [2.6, 5.48, 11.42], [3.78, 6.18, 11.44], [1.26, 1.92, 12.48], [0.08, 2.61, 12.5], [2.44, 2.61, 12.5], [1.26, 0.55, 12.58], [1.26, 4.72, 13.38], [3.78, 0.69, 13.47], [3.78, 4.59, 14.27], [4.96, 6.65, 14.34], [2.6, 6.65, 14.34], [3.78, 5.96, 14.37], [1.26, 2.12, 15.33], [0.08, 1.42, 15.35], [2.44, 1.42, 15.35], [1.26, 3.48, 15.42], [1.26, 7.39, 16.23], [3.78, 3.35, 16.32], [3.78, 7.52, 17.12], [4.96, 5.46, 17.19], [2.6, 5.46, 17.19], [3.78, 6.16, 17.21], [1.26, 1.92, 18.18], [0.08, 2.61, 18.2], [2.44, 2.61, 18.2], [1.26, 0.55, 18.27], [1.26, 4.72, 19.07], [3.78, 0.69, 19.16], [3.78, 4.59, 19.97], [4.96, 6.65, 20.04], [2.6, 6.65, 20.04], [3.78, 5.96, 20.06], [1.28, 2.12, 21.03], [0.08, 1.44, 21.07], [2.44, 1.41, 21.04], [1.29, 3.48, 21.14], [1.26, 7.4, 21.94], [3.8, 3.34, 22.0], [3.8, 7.54, 22.81], [4.94, 5.43, 22.73], [2.6, 5.5, 23.04], [3.8, 6.18, 22.93], [1.34, 1.92, 23.92], [0.17, 2.66, 23.96], [2.54, 2.56, 23.9], [1.25, 0.57, 24.0], [1.17, 4.69, 24.73], [3.96, 0.69, 24.92], [3.36, 4.67, 25.95], [4.81, 6.47, 25.19], [2.6, 6.88, 25.73], [3.66, 5.98, 25.67], [4.69, 1.73, 37.91], [3.2, 3.07, 37.84], [2.26, 1.73, 36.55], [0.57, 3.07, 36.53], [4.77, 1.73, 35.05], [3.08, 3.07, 35.04], [2.25, 1.73, 33.58], [0.56, 3.07, 33.58], [4.76, 1.73, 32.11], [3.09, 3.08, 32.12], [2.24, 1.73, 30.66], [0.56, 3.07, 30.64], [4.75, 1.73, 29.13], [3.09, 3.09, 29.21], [2.15, 1.73, 27.83], [0.67, 3.11, 27.8], [4.69, 4.42, 37.91], [3.2, 5.77, 37.84], [2.26, 4.42, 36.55], [0.57, 5.77, 36.53], [4.77, 4.42, 35.05], [3.08, 5.77, 35.04], [2.25, 4.42, 33.58], [0.56, 5.77, 33.58], [4.77, 4.42, 32.11], [3.1, 5.77, 32.12], [2.25, 4.43, 30.66], [0.57, 5.77, 30.64], [4.79, 4.42, 29.18], [3.1, 5.78, 29.16], [2.27, 4.37, 27.74], [0.75, 5.73, 27.86], [4.69, 7.11, 37.91], [3.2, 0.38, 37.84], [2.26, 7.11, 36.55], [0.57, 0.38, 36.53], [4.77, 7.11, 35.05], [3.08, 0.38, 35.04], [2.25, 7.11, 33.58], [0.56, 0.38, 33.58], [4.77, 7.12, 32.11], [3.09, 0.38, 32.12], [2.25, 7.11, 30.65], [0.55, 0.38, 30.63], [4.78, 7.11, 29.14], [3.08, 0.37, 29.19], [2.21, 7.18, 27.7], [0.63, 0.38, 27.77]], "largest_force_eV_per_A": 0.087}, "run_times": ["structure search with the learned potential PET-MAD and D3 (118 atoms): 375 s on 16 vCPUs (Intel Xeon).", "r²SCAN+rVV10 potentials and edges of a bulk crystal in our DFT code (20 atoms): 11 s on 16 vCPUs (Intel Xeon).", "HSE06 band edges of a bulk crystal in our DFT code (20 atoms): 146 s on 16 vCPUs (AMD EPYC).", "r²SCAN+rVV10 relaxation of a slab in our DFT code, 3 runs (48 to 118 atoms): 63 to 677 s each on 16 vCPUs (AMD EPYC).", "r²SCAN+rVV10 single point of a slab in our DFT code, 3 runs (48 to 118 atoms): 28 to 167 s each on 16 vCPUs (AMD EPYC, Intel Xeon)."]}